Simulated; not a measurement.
{"material": "Fd-3m ZnFe₂O₄(100) on I4/mmm SnF₄(001)", "family": "junctions of semiconductors and insulators", "design": {"substrate": "SnF4", "film": "ZnFe2O4", "fit": 1}, "method": "One abrupt interface between two stoichiometric slabs in vacuum, at 0 K, with the film strained to the substrate. Indices are on the axes of each space group's standard setting. Each crystal was relaxed beforehand in r²SCAN+rVV10 in VASP. The learned potential PET-MAD ranked its faces and endings, and with D3 chose the arrangement, and but for magnetic metals and some other magnets set the film's thinning and inner displacements and each slab's far face, which DFT holds as they are. r²SCAN+rVV10 in our DFT code (PAW, 480 eV, dipole correction) relaxed up to 6 Å on each side of the interface, and the same atoms of each slab alone, for up to three pairs of endings. The values are those of the pair with the highest work of separation less the cost of its two cuts, which is the potential's less what the bare slabs gain in DFT. Band edges are those of the unstrained bulk crystals in HSE06, plus any spin–orbit shift from r²SCAN in VASP, lined up by the atoms' potentials in each slab's middle, and followed to the interface along any field there.", "check_against_measurements": {"summary": "The valence offsets were compared with published measurements on 103 pairs, whatever face was measured, and the conduction offsets on 40, many of them derived from measured gaps. They were 0.91 and 0.93 eV off (root mean square). Half of the valence offsets were within 0.38 eV, but 19 missed by over 1 eV, and the worst by 3.9 eV. Sorted afterwards, those with a face that is said to be made neutral by a partly filled plane, or with a warning of a field, did no better than predicting no change, and those with a gap of over 6 eV were about 1.2 eV off. The work and the dipole are unchecked. About a fifth of the library was added after this comparison: most of its magnets, ordered alloys and semimetals, every crystal of over 24 atoms, and those with Pr, Nd or a noble gas.", "properties": {"valence offset": {"bar": "missed, with a mean error in a change of 0.92 eV, against a bar of 0.35 and 1.76 for predicting no change", "least_change_taken_as_resolved": "0.95 eV"}, "conduction offset": {"bar": "missed, with a mean error in a change of 0.70 eV, against a bar of 0.35 and 1.42 for predicting no change", "least_change_taken_as_resolved": "0.95 eV"}}}, "warnings": ["HSE06 can miss a magnet's gap by over 1 eV. It makes those of iron(III)'s and chromium(III)'s oxides too wide, and those of manganese(II)'s compounds too narrow.", "Nothing tests whether the two crystals would react, or whether this interface could be grown. Other faces, endings or oxygen contents can give very different values."], "caution": "Some of these results are doubtful; see the notes after them.", "substrate": {"formula": "SnF4", "space_group": "I4/mmm", "lattice_lengths_A": [4.065, 4.065, 7.606], "face": "(001)", "cells_in_the_ending": 1, "outer_planes_before_relaxing": "F, SnF₂ at 1.9 Å", "hse06_gap_eV": 5.54, "r2scan_rvv10_gap_without_spin_orbit_coupling_eV": 4.07, "spin_orbit_coupling_included": true, "bare_ionisation_energy_eV": 12.5, "bare_electron_affinity_eV": 6.96}, "film": {"formula": "ZnFe2O4", "space_group": "Fd-3m", "lattice_lengths_A": [8.375, 8.375, 8.446], "face": "(100)", "cells_in_the_ending": 1, "outer_planes_before_relaxing": "FeO₂, Zn at 1.1 Å, Fe₂O₄ at 2.2 Å", "note": "The lattice lengths are the unstrained crystal's, and the bare levels the strained film's.", "hse06_gap_eV": 2.89, "r2scan_rvv10_gap_without_spin_orbit_coupling_eV": 0.92, "spin_orbit_coupling_included": false, "bare_ionisation_energy_eV": 8.11, "bare_electron_affinity_eV": 5.22}, "fit": "1 cell of ZnFe₂O₄(100) on 2 of SnF₄(001), with [01-1] along [110], in 33.0 Å² and 127 atoms; the film is strained by −2.9% and −3.8% in the plane and +4.2% along its normal", "values": {"valence_offset_eV": 2.79, "conduction_offset_eV": 0.13, "work_of_separation_J_per_m2": 1.48, "shortest_distance_across_A": 1.9, "interface_dipole_eV": -1.6, "alignment": "between types I and II, as the two conduction edges are nearly level"}, "standard_errors": {}, "definitions": {"valence_offset_eV": "The film's valence edge less the substrate's.", "conduction_offset_eV": "The film's conduction edge less the substrate's.", "work_of_separation_J_per_m2": "The energy to part the interface into two relaxed slabs, with the film still strained.", "shortest_distance_across_A": "The shortest distance between an atom of the substrate and one of the film.", "interface_dipole_eV": "How far joining raises the film's levels against the substrate's, from where a common vacuum level puts them."}, "search": ["the learned potential PET-MAD, with D3's dispersion, relaxed 32 placings of 2 pairs of endings, and has a work of separation of 1.59 J/m² for this one", "SnF₄ ends, before relaxing and in one cell of its face, in F, SnF₂ at 1.9 Å", "ZnFe₂O₄ ends, before relaxing and in one cell of its face, in FeO₂, Zn at 1.1 Å, Fe₂O₄ at 2.2 Å", "the potential has no spin, and was given Ga in place of Fe"], "other_endings": ["in the same DFT with ZnFe₂O₄ ending in another arrangement of the same planes, which ranks 0.27 J/m² behind: valence offset +3.49 eV, conduction offset +0.84 eV, dipole −1.15 eV and work of separation 1.41 J/m² (its joined cell's furthest atom, of F, moved 1.61 Å; less sure, for a rearranged joined cell)"], "bonding": "shortest distance across 1.90 Å (Fe–F, the film's atom first); contacts within 1.17 times their covalent radii and 0.7 Å of both atoms' shortest: Fe–F 9.1 per nm² at 1.90–2.17 Å, O–Sn 6.1 per nm² at 1.98–2.12 Å", "magnetism": ["bulk ZnFe₂O₄ is antiferromagnetic, with 4.1 µB on Fe, which came lowest from 2 collinear starts in VASP's r²SCAN before it was relaxed, by 27 meV for each magnetic atom; longer and non-collinear orders weren't tried, and the real crystal's may differ", "in our DFT code's spheres, which differ from VASP's, its magnetic atoms nearest the interface have 3.8 µB on Fe, against 3.4 µB on Fe at the bare face; inside the slab they have 3.8 µB on Fe", "ZnFe₂O₄'s cells are counted as magnetic ones, and its slab's moments needn't cancel", "ZnFe₂O₄'s edges leave out spin–orbit coupling", "with spins started as in the bulk, the joined cell has 0.0 µB, and its parts 0.0"], "moments_of_the_structures_atoms_bohr_magnetons": [-0.0, -0.0, -0.0, 0.0, -0.0, -0.0, 0.0, -0.0, 0.0, -0.0, -0.0, 0.0, -0.0, -0.0, -0.0, -0.0, -0.0, -0.0, -0.0, -0.0, -0.0, -0.0, -0.0, -0.0, -0.06, -0.0, 0.0, -0.0, 0.0, -0.0, -0.0, 0.0, -0.0, 0.0, -0.0, -0.0, 0.0, -0.0, 0.0, -0.0, -0.0, -0.0, -0.0, -0.0, -0.0, -0.0, -0.01, -0.04, -0.0, 0.09, 0.29, 0.07, 3.33, 0.02, 0.06, 0.17, 3.7, -3.79, -0.12, 0.1, 0.01, -0.06, 0.17, 3.79, -3.8, -0.1, 0.12, 0.0, -0.08, 0.1, 3.82, -3.82, -0.08, 0.08, 0.0, -0.1, 0.11, 3.82, -3.82, -0.11, 0.11, 0.0, -0.08, 0.08, 3.82, -3.82, -0.08, 0.08, 0.0, -0.11, 0.11, 3.82, -3.82, -0.11, 0.11, -0.0, -0.08, 0.08, 3.82, -3.82, -0.08, 0.08, -0.0, -0.11, 0.1, 3.82, -3.82, -0.12, 0.09, -0.0, -0.1, 0.09, 3.83, -3.84, -0.16, 0.06, -0.01, -0.09, 0.1, 3.78, -3.7, -0.16, -0.01, -0.01, -3.78, -0.17, -0.2], "structure": {"cell_A": [[4.065, 4.065, 0.0], [-4.065, 4.065, 0.0], [0.0, 0.0, 57.6]], "symbols": "F Sn F F F F Sn F F F F Sn F F F F Sn F F F F Sn F F F F Sn F F F F Sn F F F F Sn F F F F Sn F F F F Sn F F F O O Fe Zn O O Fe Fe O O Zn O O Fe Fe O O Zn O O Fe Fe O O Zn O O Fe Fe O O Zn O O Fe Fe O O Zn O O Fe Fe O O Zn O O Fe Fe O O Zn O O Fe Fe O O Zn O O Fe Fe O O Zn O O Fe Fe O O Zn Fe O O", "substrate_atoms": 50, "positions_from_the_learned_potential_A": [[4.05, 4.07, 6.99], [-0.0, 8.13, 8.87], [-0.0, 2.03, 8.86], [-2.04, 4.06, 8.86], [4.06, 4.07, 10.76], [2.03, 2.03, 10.89], [2.03, 2.03, 12.78], [-2.03, 4.06, 12.78], [0.0, 2.03, 12.78], [2.03, 2.03, 14.68], [0.0, 0.0, 14.69], [0.0, 0.0, 16.59], [0.0, 2.03, 16.59], [-2.03, 4.06, 16.59], [4.06, 4.06, 18.49], [2.03, 2.03, 18.49], [2.03, 2.03, 20.39], [-2.03, 4.06, 20.39], [0.0, 2.03, 20.39], [2.03, 2.07, 22.28], [-0.07, 8.05, 22.2], [3.9, 4.0, 24.08], [0.06, 1.9, 24.18], [-2.23, 4.25, 24.11], [-3.86, 4.06, 26.1], [-0.01, 4.07, 6.99], [-0.0, 4.06, 8.87], [-0.0, 6.09, 8.86], [2.03, 4.06, 8.86], [-0.0, 4.07, 10.76], [2.03, 6.1, 10.89], [-2.03, 2.03, 12.78], [2.03, 4.06, 12.78], [0.0, 6.1, 12.78], [2.03, 6.1, 14.68], [0.0, 4.06, 14.69], [0.0, 4.06, 16.59], [0.0, 6.1, 16.59], [2.03, 4.06, 16.59], [-0.0, 4.06, 18.49], [-2.03, 2.03, 18.49], [-2.03, 2.03, 20.39], [2.03, 4.06, 20.39], [0.0, 6.1, 20.39], [-2.02, 2.03, 22.29], [-0.04, 4.13, 22.89], [-0.36, 3.78, 24.74], [0.17, 6.14, 24.54], [2.01, 3.89, 24.4], [-1.35, 6.23, 26.73], [0.74, 6.56, 50.61], [-0.15, 1.4, 50.09], [-1.81, 2.0, 50.01], [-0.2, 7.57, 49.33], [0.53, 4.27, 48.36], [-1.43, 2.56, 48.18], [-1.3, 4.48, 47.97], [0.58, 2.33, 48.35], [-3.27, 4.5, 47.93], [-1.49, 6.41, 48.22], [1.51, 5.41, 47.07], [0.71, 2.38, 46.18], [-1.44, 4.61, 46.07], [-1.44, 6.56, 46.01], [-3.44, 4.51, 45.99], [0.52, 6.61, 45.88], [2.71, 4.42, 45.89], [-0.36, 3.43, 44.94], [-3.57, 4.48, 43.99], [-1.32, 6.56, 43.99], [2.64, 4.5, 43.87], [0.6, 6.53, 43.87], [0.71, 4.53, 43.76], [-1.53, 2.44, 43.75], [-2.44, 5.52, 42.78], [0.63, 6.43, 41.81], [2.61, 4.61, 41.81], [-1.43, 2.47, 41.69], [0.6, 4.5, 41.69], [0.58, 2.57, 41.57], [-1.4, 4.4, 41.57], [-0.41, 7.55, 40.6], [0.5, 4.48, 39.63], [-1.32, 2.5, 39.63], [-1.43, 4.5, 39.51], [0.6, 2.47, 39.51], [-3.36, 4.53, 39.39], [-1.53, 6.51, 39.39], [1.62, 5.52, 38.42], [0.63, 2.36, 37.45], [-1.45, 4.61, 37.45], [-1.43, 6.53, 37.33], [-3.46, 4.5, 37.33], [0.58, 6.64, 37.21], [2.66, 4.4, 37.21], [-0.41, 3.49, 36.24], [-3.57, 4.48, 35.27], [-1.32, 6.56, 35.27], [2.64, 4.5, 35.15], [0.6, 6.53, 35.15], [0.71, 4.53, 35.03], [-1.53, 2.44, 35.03], [-2.44, 5.52, 34.06], [0.63, 6.43, 33.08], [2.61, 4.61, 33.08], [-1.43, 2.47, 32.96], [0.6, 4.5, 32.96], [0.58, 2.57, 32.85], [-1.4, 4.4, 32.85], [-0.45, 7.52, 31.9], [0.52, 4.43, 30.95], [-1.35, 2.54, 30.95], [-1.43, 4.5, 30.83], [0.62, 2.47, 30.84], [-3.39, 4.56, 30.77], [-1.51, 6.44, 30.68], [1.65, 5.48, 29.73], [0.64, 2.33, 28.81], [-1.59, 4.57, 28.84], [-1.49, 6.54, 28.58], [-3.54, 4.45, 28.84], [0.59, 6.59, 28.44], [2.75, 4.35, 28.62], [-0.53, 3.4, 27.71], [0.82, 6.25, 26.55], [0.52, 4.42, 26.4], [-1.49, 2.71, 26.17]], "relaxed_positions_A": [[4.05, 4.07, 6.99], [-0.0, 8.13, 8.87], [-0.0, 2.03, 8.86], [-2.04, 4.06, 8.86], [4.06, 4.07, 10.76], [2.03, 2.03, 10.89], [2.03, 2.03, 12.78], [-2.03, 4.06, 12.78], [0.0, 2.03, 12.78], [2.03, 2.03, 14.68], [0.0, 0.0, 14.69], [0.0, 0.0, 16.59], [0.0, 2.03, 16.59], [-2.03, 4.06, 16.59], [4.06, 4.06, 18.49], [2.03, 2.03, 18.49], [2.03, 2.03, 20.39], [-2.03, 4.06, 20.39], [0.0, 2.03, 20.39], [2.04, 2.06, 22.27], [-0.06, 8.04, 22.19], [3.92, 3.99, 24.07], [0.04, 1.9, 24.14], [-2.21, 4.26, 24.12], [-3.88, 4.08, 26.07], [-0.01, 4.07, 6.99], [-0.0, 4.06, 8.87], [-0.0, 6.09, 8.86], [2.03, 4.06, 8.86], [-0.0, 4.07, 10.76], [2.03, 6.1, 10.89], [-2.03, 2.03, 12.78], [2.03, 4.06, 12.78], [0.0, 6.1, 12.78], [2.03, 6.1, 14.68], [0.0, 4.06, 14.69], [0.0, 4.06, 16.59], [0.0, 6.1, 16.59], [2.03, 4.06, 16.59], [0.0, 4.06, 18.49], [-2.03, 2.03, 18.49], [-2.03, 2.03, 20.39], [2.03, 4.06, 20.39], [0.0, 6.1, 20.39], [-2.03, 2.02, 22.28], [-0.05, 4.11, 22.84], [-0.31, 3.79, 24.7], [0.17, 6.13, 24.5], [2.02, 3.88, 24.35], [-1.36, 6.2, 26.69], [0.72, 6.56, 50.68], [-0.16, 1.41, 50.16], [-1.82, 2.01, 50.08], [-0.21, 7.57, 49.39], [0.52, 4.27, 48.43], [-1.44, 2.56, 48.25], [-1.31, 4.48, 48.04], [0.57, 2.33, 48.42], [-3.28, 4.51, 48.0], [-1.5, 6.41, 48.29], [1.5, 5.41, 47.14], [0.7, 2.39, 46.24], [-1.45, 4.61, 46.13], [-1.46, 6.56, 46.08], [-3.45, 4.52, 46.06], [0.51, 6.61, 45.95], [2.7, 4.42, 45.96], [-0.37, 3.44, 45.01], [-3.58, 4.48, 44.06], [-1.34, 6.57, 44.06], [2.62, 4.51, 43.94], [0.59, 6.54, 43.94], [0.7, 4.53, 43.82], [-1.54, 2.45, 43.82], [-2.46, 5.52, 42.85], [0.62, 6.43, 41.88], [2.6, 4.61, 41.88], [-1.44, 2.47, 41.76], [0.59, 4.51, 41.76], [0.57, 2.58, 41.64], [-1.41, 4.4, 41.64], [-0.43, 7.55, 40.67], [0.49, 4.48, 39.7], [-1.34, 2.5, 39.7], [-1.44, 4.51, 39.58], [0.59, 2.47, 39.58], [-3.37, 4.53, 39.46], [-1.54, 6.51, 39.46], [1.61, 5.52, 38.49], [0.62, 2.37, 37.52], [-1.47, 4.61, 37.52], [-1.44, 6.54, 37.4], [-3.47, 4.51, 37.4], [0.57, 6.64, 37.28], [2.65, 4.4, 37.28], [-0.43, 3.49, 36.31], [-3.58, 4.48, 35.33], [-1.34, 6.57, 35.33], [2.62, 4.51, 35.22], [0.59, 6.54, 35.22], [0.7, 4.53, 35.1], [-1.54, 2.45, 35.1], [-2.46, 5.52, 34.12], [0.62, 6.43, 33.15], [2.6, 4.61, 33.15], [-1.44, 2.47, 33.03], [0.59, 4.51, 33.03], [0.57, 2.58, 32.92], [-1.41, 4.4, 32.92], [-0.46, 7.52, 31.96], [0.55, 4.46, 30.99], [-1.38, 2.52, 30.99], [-1.43, 4.51, 30.84], [0.62, 2.49, 30.88], [-3.44, 4.54, 30.78], [-1.49, 6.46, 30.7], [1.63, 5.51, 29.76], [0.62, 2.36, 28.81], [-1.58, 4.54, 28.85], [-1.5, 6.56, 28.55], [-3.58, 4.46, 28.83], [0.6, 6.55, 28.44], [2.7, 4.37, 28.62], [-0.52, 3.43, 27.69], [0.87, 6.23, 26.55], [0.57, 4.39, 26.37], [-1.46, 2.73, 26.13]], "largest_force_eV_per_A": 0.041}, "notes_on_the_results": {"known_limit": "An outer plane is only partly filled on ZnFe₂O₄(100) (which keeps FeO₂ of a plane of Fe₂O₄). Such a face's bare levels may be far from a real surface's, and so may the line-up where the crystals hardly bond. The comparison with measurements didn't count these among its partly filled polar planes. The crystals have begun to react or mix, which the values include, where atoms have lost at least half of their shortest bonds to their own crystal and are bonded to the other: 1 F of SnF₄ (from Sn to Fe). Our DFT code often warns that a k-mesh, which is shifted off Γ, lacks the crystal's symmetry. For 107 bulk crystals with that warning, the HSE06 gaps were within 0.1 eV of VASP's. Its effect on the slabs is untested.", "warnings": ["Alone, the slab of ZnFe₂O₄ has states deep in its gap, as a face that isn't fully reconstructed does. Its bare levels, the dipole and the work may therefore be far from a real surface's.", "The joined cell has rearranged, moving an atom of F in SnF₄ by 3.4 Å, and another search could end elsewhere.", "Alone, the slab of ZnFe₂O₄ has rearranged, moving an atom of O by 1.5 Å. Its bare levels are that slab's, and the work is measured against it."]}, "run_times": ["structure search with the learned potential PET-MAD and D3 (127 atoms): 507 s on 16 vCPUs (AMD EPYC).", "r²SCAN+rVV10 potentials and edges of a bulk crystal in our DFT code, 2 runs (5 to 14 atoms): 5 to 14 s each on 16 vCPUs (AMD EPYC).", "HSE06 band edges of a bulk crystal in our DFT code, 2 runs (5 to 14 atoms): 6 to 39 s each on 16 vCPUs (AMD EPYC, Intel Xeon).", "r²SCAN+rVV10 relaxation of a slab in our DFT code, 5 runs (50 to 127 atoms): 48 to 909 s each on 16 vCPUs (AMD EPYC, Intel Xeon).", "r²SCAN+rVV10 single point of a slab in our DFT code, 5 runs (50 to 127 atoms): 15 to 413 s each on 16 vCPUs (AMD EPYC, Intel Xeon)."]}